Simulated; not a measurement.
{"series": "Reactions with SiF2 in the gas: insertion, at a precursor's H", "what_changes": "the precursor, which may be a fragment of one or the product of its earlier exchanges, and may never have been made", "about": "These values are gathered from the members' own records, and the series may have further members that aren't given here. A pair of members is compared in the methods that have both. The methods disagree on it if two put it in opposite orders, each by more than any stated margin, and it's otherwise too close to tell if one is within that margin. Signs are counted likewise. A percentage is null where the mean size is within the margin. Agreement between methods doesn't show that they're right.", "quantities": [{"quantity": "the reaction's enthalpy at 298 K, in kJ/mol", "methods_and_checks": ["Single points in def2-TZVPD in PySCF, on ωB97X-D3(BJ) structures (or in a few cases ωB97X-V's) that the learned potential OrbMol-v2 proposed, with harmonic thermal terms. Each is one reaction of free molecules in the gas, which was listed by rule, and the pair may react faster in another way. Against measurements on small molecules, ωB97M-V missed three of our five marks. Its reaction enthalpies are off by 7 kJ/mol on average (8%) in 27 cases with no transition metal, which passed, and by 20 (24%) in 14 with one, which missed. Its 16 rates of abstraction are off threefold on average, which passed. Its 12 other rates are off twentyfold, and their changes between like cases by 106%, which missed. The worst are its only two of transition metals: Ti(NMe2)4 with NH3 is ten million times too slow, for no known reason, and Fe(CO)4 with H2, which changes spin, 20,000 times too fast. Its 20 activation energies are off by 7 kJ/mol (42%), which missed. In that order CCSD(T), which lacks that Ti case, is off by 6%, 16%, elevenfold, eightfold and 21%. Four more cases have no calculated rate. Nearly all the rates are of silanes and germanes, and none is of Mo, W, Ru, Rh or Ir, nor of an exchange between centres, a silylation, an addition to an oxo or a transfer of O."], "members": [{"member": "AlH(CH3)2 + SiF2 → Al(SiHF2)(CH3)2", "note": "Its own record has doubts.", "ωB97M-V": -101.8, "PW6B95-D3(BJ)": -119.0, "PBE0-D3(BJ)": -135.2, "r²SCAN-D4": -135.4}, {"member": "GeH4 + SiF2 → GeH3SiHF2", "note": "Its own record has doubts.", "ωB97M-V": -120.4, "PW6B95-D3(BJ)": -132.7, "PBE0-D3(BJ)": -147.6, "r²SCAN-D4": -152.4}, {"member": "IrH(CO)4 + SiF2 → Ir(SiHF2)(CO)4", "ωB97M-V": -167.7, "PW6B95-D3(BJ)": -174.8, "PBE0-D3(BJ)": -187.6, "r²SCAN-D4": -193.4}, {"member": "MoH2(EtCp)2 + SiF2 → MoH(SiHF2)(EtCp)2 (EtCp is ethylcyclopentadienyl, C7H9)", "note": "Its own record has doubts.", "ωB97M-V": -194.1, "PW6B95-D3(BJ)": -209.9, "PBE0-D3(BJ)": -214.8, "r²SCAN-D4": -212.2}, {"member": "MoH2Cp2 + SiF2 → MoH(SiHF2)Cp2 (Cp is cyclopentadienyl, C5H5)", "note": "Its own record has doubts.", "ωB97M-V": -188.9, "PW6B95-D3(BJ)": -202.6, "PBE0-D3(BJ)": -209.7, "r²SCAN-D4": -207.8}, {"member": "MoHCp(CO)3 + SiF2 → Mo(SiHF2)Cp(CO)3 (Cp is cyclopentadienyl, C5H5)", "note": "Its own record has doubts.", "ωB97M-V": -173.5, "PW6B95-D3(BJ)": -187.5, "PBE0-D3(BJ)": -197.8, "r²SCAN-D4": -203.0}, {"member": "NbH3Cp2 + SiF2 → NbH2(SiHF2)Cp2 (Cp is cyclopentadienyl, C5H5)", "note": "Its own record has doubts.", "ωB97M-V": -195.7, "PW6B95-D3(BJ)": -214.2, "PBE0-D3(BJ)": -221.4, "r²SCAN-D4": -219.8}, {"member": "RhH(CO)4 + SiF2 → Rh(SiHF2)(CO)4", "note": "Its own record has doubts.", "ωB97M-V": -173.4, "PW6B95-D3(BJ)": -182.2, "PBE0-D3(BJ)": -194.6, "r²SCAN-D4": -202.2}, {"member": "SiH(CH3)3 + SiF2 → CH3Si(CH3)2SiHF2", "note": "Its own record has doubts.", "ωB97M-V": -105.1, "PW6B95-D3(BJ)": -120.5, "PBE0-D3(BJ)": -137.8, "r²SCAN-D4": -139.2}, {"member": "SiH(N(CH3)2)3 + SiF2 → CH3N(CH3)Si(N(CH3)2)(SiHF2)N(CH3)CH3", "note": "Its own record has doubts.", "ωB97M-V": -104.6, "PW6B95-D3(BJ)": -120.8, "PBE0-D3(BJ)": -136.7, "r²SCAN-D4": -138.6}, {"member": "SiH2Cl2 + SiF2 → SiHCl2SiHF2", "note": "Its own record has doubts.", "ωB97M-V": -97.8, "PW6B95-D3(BJ)": -113.5, "PBE0-D3(BJ)": -130.1, "r²SCAN-D4": -133.0}, {"member": "SiH2I2 + SiF2 → SiHF2SiHI2", "note": "Its own record has doubts.", "ωB97M-V": -108.3, "PW6B95-D3(BJ)": -125.4, "PBE0-D3(BJ)": -141.3, "r²SCAN-D4": -144.2}, {"member": "SiH3N(CH3)2 + SiF2 → CH3N(CH3)SiH2SiHF2", "note": "Its own record has doubts.", "ωB97M-V": -102.6, "PW6B95-D3(BJ)": -118.1, "PBE0-D3(BJ)": -135.1, "r²SCAN-D4": -138.1}, {"member": "SiHCl3 + SiF2 → SiHF2SiCl3", "note": "Its own record has doubts.", "ωB97M-V": -98.6, "PW6B95-D3(BJ)": -114.5, "PBE0-D3(BJ)": -131.0, "r²SCAN-D4": -134.4}, {"member": "TaH3Cp2 + SiF2 → TaH2(SiHF2)Cp2 (Cp is cyclopentadienyl, C5H5)", "note": "Its own record has doubts.", "ωB97M-V": -189.7, "PW6B95-D3(BJ)": -208.3, "PBE0-D3(BJ)": -216.7, "r²SCAN-D4": -215.6}, {"member": "WH2Cp2 + SiF2 → WH(SiHF2)Cp2 (Cp is cyclopentadienyl, C5H5)", "note": "Its own record has doubts.", "ωB97M-V": -181.9, "PW6B95-D3(BJ)": -196.3, "PBE0-D3(BJ)": -203.2, "r²SCAN-D4": -202.5}], "agreement": {"margin": 4.0, "all methods": {"on_each_member's_sign": {"agree": 16, "disagree": 0}, "on_each_pair's_order": {"agree": 102, "disagree": 0, "too_close_to_tell": 18}}, "PW6B95-D3(BJ) against ωB97M-V": {"on_each_member's_sign": {"agree": 16, "disagree": 0}, "on_each_pair's_order": {"agree": 104, "disagree": 0, "too_close_to_tell": 16}, "mean_difference": -14.8, "mean_absolute_difference_as_percent_of_the_mean_size": 10.3, "mean_absolute_difference_in_changes_between_members_as_percent_of_their_mean_size": 7.3}, "PBE0-D3(BJ) against ωB97M-V": {"on_each_member's_sign": {"agree": 16, "disagree": 0}, "on_each_pair's_order": {"agree": 104, "disagree": 0, "too_close_to_tell": 16}, "mean_difference": -27.3, "mean_absolute_difference_as_percent_of_the_mean_size": 18.9, "mean_absolute_difference_in_changes_between_members_as_percent_of_their_mean_size": 13.1}, "r²SCAN-D4 against ωB97M-V": {"on_each_member's_sign": {"agree": 16, "disagree": 0}, "on_each_pair's_order": {"agree": 102, "disagree": 0, "too_close_to_tell": 18}, "mean_difference": -29.2, "mean_absolute_difference_as_percent_of_the_mean_size": 20.3, "mean_absolute_difference_in_changes_between_members_as_percent_of_their_mean_size": 15.5}}}, {"quantity": "the enthalpy of the fastest path's highest saddle over the free reactants at 298 K, in kJ/mol", "methods_and_checks": ["Single points in def2-TZVPD in PySCF, on ωB97X-D3(BJ) structures (or in a few cases ωB97X-V's) that the learned potential OrbMol-v2 proposed, with harmonic thermal terms. Each is one reaction of free molecules in the gas, which was listed by rule, and the pair may react faster in another way. Against measurements on small molecules, ωB97M-V missed three of our five marks. Its reaction enthalpies are off by 7 kJ/mol on average (8%) in 27 cases with no transition metal, which passed, and by 20 (24%) in 14 with one, which missed. Its 16 rates of abstraction are off threefold on average, which passed. Its 12 other rates are off twentyfold, and their changes between like cases by 106%, which missed. The worst are its only two of transition metals: Ti(NMe2)4 with NH3 is ten million times too slow, for no known reason, and Fe(CO)4 with H2, which changes spin, 20,000 times too fast. Its 20 activation energies are off by 7 kJ/mol (42%), which missed. In that order CCSD(T), which lacks that Ti case, is off by 6%, 16%, elevenfold, eightfold and 21%. Four more cases have no calculated rate. Nearly all the rates are of silanes and germanes, and none is of Mo, W, Ru, Rh or Ir, nor of an exchange between centres, a silylation, an addition to an oxo or a transfer of O."], "members": [{"member": "GeH4 + SiF2 → GeH3SiHF2", "note": "Its own record has doubts.", "ωB97M-V": 138.4, "PW6B95-D3(BJ)": 118.7, "PBE0-D3(BJ)": 106.6, "r²SCAN-D4": 101.7}, {"member": "MoH2(EtCp)2 + SiF2 → MoH(SiHF2)(EtCp)2 (EtCp is ethylcyclopentadienyl, C7H9)", "note": "Its own record has doubts.", "ωB97M-V": 34.7, "PW6B95-D3(BJ)": 14.9, "PBE0-D3(BJ)": 7.5, "r²SCAN-D4": -1.1}, {"member": "MoH2Cp2 + SiF2 → MoH(SiHF2)Cp2 (Cp is cyclopentadienyl, C5H5)", "note": "Its own record has doubts.", "ωB97M-V": 30.8, "PW6B95-D3(BJ)": 13.0, "PBE0-D3(BJ)": 4.6, "r²SCAN-D4": -4.3}, {"member": "MoHCp(CO)3 + SiF2 → Mo(SiHF2)Cp(CO)3 (Cp is cyclopentadienyl, C5H5)", "note": "Its own record has doubts.", "ωB97M-V": 102.4, "PW6B95-D3(BJ)": 78.1, "PBE0-D3(BJ)": 78.6, "r²SCAN-D4": 69.2}, {"member": "NbH3Cp2 + SiF2 → NbH2(SiHF2)Cp2 (Cp is cyclopentadienyl, C5H5)", "note": "Its own record has doubts.", "ωB97M-V": 2.8, "PW6B95-D3(BJ)": -23.8, "PBE0-D3(BJ)": -23.9, "r²SCAN-D4": -28.6}, {"member": "RhH(CO)4 + SiF2 → Rh(SiHF2)(CO)4", "note": "Its own record has doubts.", "ωB97M-V": 101.8, "PW6B95-D3(BJ)": 75.8, "PBE0-D3(BJ)": 62.4, "r²SCAN-D4": 51.7}, {"member": "SiH(CH3)3 + SiF2 → CH3Si(CH3)2SiHF2", "note": "Its own record has doubts.", "ωB97M-V": 100.8, "PW6B95-D3(BJ)": 82.9, "PBE0-D3(BJ)": 69.6, "r²SCAN-D4": 64.5}, {"member": "SiH(N(CH3)2)3 + SiF2 → CH3N(CH3)Si(N(CH3)2)(SiHF2)N(CH3)CH3", "note": "Its own record has doubts.", "ωB97M-V": 81.4, "PW6B95-D3(BJ)": 59.5, "PBE0-D3(BJ)": 51.3, "r²SCAN-D4": 43.3}, {"member": "SiH2Cl2 + SiF2 → SiHCl2SiHF2", "note": "Its own record has doubts.", "ωB97M-V": 119.4, "PW6B95-D3(BJ)": 99.2, "PBE0-D3(BJ)": 85.0, "r²SCAN-D4": 78.3}, {"member": "SiH2I2 + SiF2 → SiHF2SiHI2", "note": "Its own record has doubts.", "ωB97M-V": 115.0, "PW6B95-D3(BJ)": 90.8, "PBE0-D3(BJ)": 77.9, "r²SCAN-D4": 71.1}, {"member": "SiH3N(CH3)2 + SiF2 → CH3N(CH3)SiH2SiHF2", "note": "Its own record has doubts.", "ωB97M-V": 76.0, "PW6B95-D3(BJ)": 55.2, "PBE0-D3(BJ)": 42.5, "r²SCAN-D4": 34.8}, {"member": "SiHCl3 + SiF2 → SiHF2SiCl3", "note": "Its own record has doubts.", "ωB97M-V": 128.7, "PW6B95-D3(BJ)": 107.7, "PBE0-D3(BJ)": 93.6, "r²SCAN-D4": 87.7}, {"member": "TaH3Cp2 + SiF2 → TaH2(SiHF2)Cp2 (Cp is cyclopentadienyl, C5H5)", "note": "Its own record has doubts.", "ωB97M-V": -10.1, "PW6B95-D3(BJ)": -33.5, "PBE0-D3(BJ)": -33.8, "r²SCAN-D4": -35.8}, {"member": "WH2Cp2 + SiF2 → WH(SiHF2)Cp2 (Cp is cyclopentadienyl, C5H5)", "note": "Its own record has doubts.", "ωB97M-V": 107.5, "PW6B95-D3(BJ)": 78.0, "PBE0-D3(BJ)": 70.5, "r²SCAN-D4": 62.9}], "agreement": {"margin": 4.0, "all methods": {"on_each_member's_sign": {"agree": 11, "disagree": 1, "too_close_to_tell": 2}, "on_each_pair's_order": {"agree": 83, "disagree": 3, "too_close_to_tell": 5}}, "PW6B95-D3(BJ) against ωB97M-V": {"on_each_member's_sign": {"agree": 13, "disagree": 0, "too_close_to_tell": 1}, "on_each_pair's_order": {"agree": 84, "disagree": 1, "too_close_to_tell": 6}, "mean_difference": -22.4, "mean_absolute_difference_as_percent_of_the_mean_size": 27.2, "mean_absolute_difference_in_changes_between_members_as_percent_of_their_mean_size": 7.4}, "PBE0-D3(BJ) against ωB97M-V": {"on_each_member's_sign": {"agree": 13, "disagree": 0, "too_close_to_tell": 1}, "on_each_pair's_order": {"agree": 84, "disagree": 1, "too_close_to_tell": 6}, "mean_difference": -31.2, "mean_absolute_difference_as_percent_of_the_mean_size": 38.0, "mean_absolute_difference_in_changes_between_members_as_percent_of_their_mean_size": 11.3}, "r²SCAN-D4 against ωB97M-V": {"on_each_member's_sign": {"agree": 11, "disagree": 1, "too_close_to_tell": 2}, "on_each_pair's_order": {"agree": 84, "disagree": 1, "too_close_to_tell": 6}, "mean_difference": -38.2, "mean_absolute_difference_as_percent_of_the_mean_size": 46.5, "mean_absolute_difference_in_changes_between_members_as_percent_of_their_mean_size": 13.1}}}]}